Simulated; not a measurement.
{"formula": "Ca2Ag2Ga", "space_group": "Immm", "property": "Bader charges", "method": {"name": "r²SCAN, with Bader's analysis of the density", "program": "our DFT code", "known_error": "In our tests on over 100 crystals, our DFT code's and VASP's mean charges of an element differed by 0.01 e in the median, and by about 0.3 e at most, in perchlorates, where our DFT code's match a calculation with all the electrons."}, "notes": ["A Bader charge is not an oxidation state: in a salt it's usually smaller, and in an alloy it also counts how the atoms share the space.", "Our own script averages the atoms' charges, and gives any maximum of the density on a bond between two like atoms of a non-metal or metalloid to those atoms.", "Electrons between the atoms, as in an electride, count as an atom's unless the density has a maximum there."], "structure": {"cell": {"a": 4.484, "b": 5.788, "c": 9.083}, "sites": [["Ca", "4i", 0, 0, 0.3029], ["Ag", "4g", 0, 0.2585, 0], ["Ga", "2b", 0, 0.5, 0.5]], "relaxed_in": "r²SCAN", "starting_structure": "a guess, made by putting other elements into another crystal's structure, and relaxing or resizing it with learned potentials"}, "values": {"mean_charges_e": {"Ca": 1.36, "Ag": -0.97, "Ga": -0.79}, "mean_basin_volumes_Å3": {"Ca": 15.5, "Ag": 28.7, "Ga": 29.6}}, "ground_state": {"method": "r²SCAN", "program": "our DFT code", "energy_above_hull_meV_per_atom": 24, "magnetic_order": "none"}, "run_times": {"this_property": ["Our DFT code, r²SCAN single point with Bader charges (5 atoms, 784 k-points): 13 s on 4 vCPUs (AMD EPYC)."]}}